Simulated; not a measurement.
{"property": "nucleation of a metal on a surface: a small cluster", "metal": "Mg", "atoms": 2, "substrate": "W(110), with half a layer of O in threefold hollows (2×1)", "series": ["Mg clusters on W(110), with half a layer of O in threefold hollows (2×1), by the number of atoms", "Clusters of 2 atoms on W(110), with half a layer of O in threefold hollows (2×1), by the metal", "Clusters of 2 Mg atoms, by the substrate"], "slab": "The slab was cut from the bulk crystal, with 4 atomic layers. The lowest 2 are held at the bulk's places. Its cell has 72 atoms.", "method": "Plane-wave PAW DFT, with a dipole correction, a 3×3 k-mesh and 0.15 eV of Gaussian smearing, from which the energies are extrapolated to none. r²SCAN+rVV10 (cutoff 570 eV) chose the structures. RPBE (510 eV) and PBEsol (510 eV) relaxed those again wherever they give a value, with no wider search. All are on r²SCAN+rVV10's lattice. In the DFT code each final energy had a search for lower electronic states with collinear spins, which doesn't try every magnetic order. There is no spin–orbit, zero-point or thermal term, and no vibrations were calculated. The free atom is in each method's lowest state, which needn't be the real atom's.", "search": "The learned potentials PET-MAD-S v1.6.0 and PET-OMat-S v1.0.0 (with D3) and a third one relaxed 430 random, grown and altered starts, and any that split or came within 4.3 Å of its periodic image was dropped. r²SCAN+rVV10 at 450 eV on a 2×2 k-mesh shifted off Γ began to relax 8 of their low structures, and went on with 2, of which 2 had the full settings. A potential also chose some of the relaxations' steps, but every structure here ends on DFT's own forces (at most 0.06 eV/Å, or 0.08 in the other relaxed methods).", "definitions": "On the learned potentials most of this metal's clusters break bonds of this surface, so flat and heaped ones aren't compared. The energies are of the lowest structure that was met by relaxing clusters onto the surface, and include any reaction, so the binding against free atoms is only a lower bound. A positive binding is a gain.", "known_errors": "This method missed our own marks against measurements. In r²SCAN+rVV10, dimers' binding on metals had a median error of 47% (0.09 eV; always guessing the measured median gives 34%), too strong in 6 of 14, with the right sign in 10 of 11 changes over 0.1 eV. Lone atoms' binding, nearly all on metals, had a median error of 26% (0.53 eV; always guessing the measured median gives 15%), too strong in 21 of 26, with the right sign in 48 of 62 changes over 0.1 eV. Whether the flat cluster of six is the lower gave the observed wetting in 50 of 59 pairs, and wrongly said 'wets' in 9 and 'does not wet' in 0, while guessing that metals alone are wetted gets 50. No nitride, silica or passivated face was among these. A search of twice the effort from another seed, on 5 random pairs of this sort, ended over 0.1 eV lower for 3 of 10 structures and as much higher for 1 (by at most 0.6 eV, or 4% of that one's binding against free atoms).", "doubts": ["Some of these results are doubtful; see the notes after them."], "energies_eV": {"binding per atom, against lone adatoms": {"r²SCAN+rVV10": 0.11, "RPBE": 0.16, "PBEsol": 0.13}, "energy per atom over the bulk metal": {"r²SCAN+rVV10": -0.35, "RPBE": -0.12, "PBEsol": -0.25}, "binding per atom, against free atoms": {"r²SCAN+rVV10": 2.17, "RPBE": 1.45, "PBEsol": 1.97}}, "agreement_on_the_sign": {"binding per atom, against lone adatoms": "all 3 methods agree"}, "structures_in_r²SCAN+rVV10": {"surface_cell_ang": [[10.95, 0.0], [-3.65, 10.32]], "lowest": {"shape": "a line", "raised_atoms": 0, "distances_between_neighbours_ang": [2.83], "each_atom's_nearest_in_the_slab_ang": ["O 2.00", "O 1.98, O 1.98"], "heights_over_the_clean_slab's_highest_atom_but_H_ang": [1.24, 1.39], "largest_move_of_a_slab_atom_but_H_ang": 0.19, "atoms'_Hirshfeld_moments_muB": [0.0, 0.0], "moment_of_the_cell_muB": 0.0, "work_function_eV": 3.93, "binding_within_the_cluster_lifted_off_and_frozen_eV": -0.11, "binding_of_that_frozen_cluster_to_the_slab_eV": 4.45, "distance_to_its_periodic_image_ang": 8.2, "atoms_from_its_middle_ang": ["Mg -1.39 -0.23 -0.07", "Mg 1.39 0.23 0.07"], "nearest_slab_atoms_ang": ["O 2.51 -0.81 -1.18", "O 1.63 1.75 -1.18", "O -2.95 -0.85 -1.18", "W -1.67 -1.78 -2.51", "W -2.59 0.84 -2.51", "W 0.01 0.93 -2.49", "W 2.92 0.85 -2.49", "W 0.94 -1.62 -2.47"]}}, "lone_adatom": {"binding_against_the_free_atom_eV": {"r²SCAN+rVV10": 2.05, "RPBE": 1.29, "PBEsol": 1.84}, "in_r²SCAN+rVV10": {"each_atom's_nearest_in_the_slab_ang": ["O 1.96, O 2.00"], "heights_over_the_clean_slab's_highest_atom_but_H_ang": [1.15], "largest_move_of_a_slab_atom_but_H_ang": 0.2, "bader_charge_e": 1.47, "atoms'_Hirshfeld_moments_muB": [0.0], "moment_of_the_cell_muB": 0.0, "work_function_eV": 3.98}}, "free_atom's_unpaired_electrons": {"r²SCAN+rVV10": 0.0, "RPBE": 0.0, "PBEsol": 0.0}, "bulk_metal_cohesive_energy_eV": {"r²SCAN+rVV10": 1.82, "RPBE": 1.33, "PBEsol": 1.72}, "clean_slab_in_r²SCAN+rVV10": {"work_function_eV": 5.13}, "notes_on_the_results": {"doubts": ["On the learned potentials, bonds of the slab parted under 53% of the clusters of four that were let down on it. Such structures are many, so a lower one may well have been missed, for the lone adatom too."]}, "run_times": ["relaxations with a learned potential, and not DFT, 3 runs (73 to 74 atoms): 4 to 10 s each on one shared H100.", "search for a cluster's structures on the learned potential PET-MAD-S v1.6.0, 2 runs (73 to 74 atoms): 141 to 381 s each on 8 vCPUs (AMD EPYC).", "search for a cluster's structures on the learned potential PET-OMat-S v1.0.0, 2 runs (73 to 74 atoms): 124 to 272 s each on 8 vCPUs (AMD EPYC).", "r²SCAN+rVV10 points of a first look at a cluster, in the DFT code, 9 runs (73 to 74 atoms): 10 to 11 s each on one H100.", "r²SCAN+rVV10 points of a first look at a cluster (first steps chosen on PET-MAD-S v1.6.0, corrected to them), in the DFT code, 2 runs (73 to 74 atoms): 17 to 18 s each on one H100.", "r²SCAN+rVV10 points of a first look at a cluster (first steps chosen on PET-OMat-S v1.0.0, corrected to them), in the DFT code, 4 runs (73 to 74 atoms): 16 to 21 s each on one H100.", "r²SCAN+rVV10 points that relax a cluster, with the search for lower states (first steps chosen on PET-MAD-S v1.6.0, corrected to them), in the DFT code (74 atoms): 61 s on one H100.", "r²SCAN+rVV10 points that relax a cluster, with the search for lower states, in the DFT code, 2 runs (73 to 74 atoms): 50 to 100 s each on one H100.", "RPBE points that relax a cluster, with the search for lower states (first steps chosen on PET-MAD-S v1.6.0, corrected to them), in the DFT code (74 atoms): 35 s on one H100.", "PBEsol points that relax a cluster, with the search for lower states (first steps chosen on PET-MAD-S v1.6.0, corrected to them), in the DFT code (74 atoms): 31 s on one H100.", "r²SCAN+rVV10 single points of a cluster lifted off its slab, with the search for lower states, in the DFT code (2 atoms): 11 s on one H100.", "r²SCAN+rVV10 relaxation of a clean slab (72 atoms): 1,632 s on 16 vCPUs (Intel Xeon).", "test of whether clusters break a slab's bonds, on the learned potential PET-MAD-S v1.6.0 (76 atoms): 82 s on 4 vCPUs (AMD EPYC).", "test of whether clusters break a slab's bonds, on the learned potential PET-OMat-S v1.0.0 (76 atoms): 88 s on 4 vCPUs (AMD EPYC).", "drawing of a cluster's random starts, 5 runs (73 to 75 atoms): 2 to 3 s each on 4 vCPUs (AMD EPYC).", "r²SCAN+rVV10 points that relax a cluster (first steps chosen on PET-OMat-S v1.0.0, corrected to them), in the DFT code, 3 runs (73 atoms): 28 to 38 s each on one H100.", "RPBE relaxation of a clean slab, 2 runs (72 atoms): 111 to 597 s each on 16 vCPUs (Intel Xeon).", "RPBE points that relax a cluster, with the search for lower states, in the DFT code (73 atoms): 29 s on one H100.", "PBEsol relaxation of a clean slab, 2 runs (72 atoms): 80 to 734 s each on 16 vCPUs (AMD EPYC, Intel Xeon).", "PBEsol points that relax a cluster, with the search for lower states, in the DFT code (73 atoms): 29 s on one H100.", "r²SCAN+rVV10 single point of a clean slab, with the search for lower states, in the DFT code (72 atoms): 975 s on 16 vCPUs (AMD EPYC).", "r²SCAN+rVV10 states of a free atom in the DFT code (1 atoms): 65 s on 8 vCPUs (AMD EPYC).", "r²SCAN+rVV10 relaxation of a bulk metal in the DFT code (2 atoms): 13 s on 8 vCPUs (AMD EPYC).", "RPBE single point of a clean slab, with the search for lower states, in the DFT code (72 atoms): 310 s on 16 vCPUs (AMD EPYC).", "RPBE states of a free atom in the DFT code (1 atoms): 10 s on 8 vCPUs (AMD EPYC).", "RPBE relaxation of a bulk metal in the DFT code (2 atoms): 11 s on 8 vCPUs (AMD EPYC).", "PBEsol single point of a clean slab, with the search for lower states, in the DFT code (72 atoms): 642 s on 16 vCPUs (AMD EPYC).", "PBEsol states of a free atom in the DFT code (1 atoms): 8 s on 8 vCPUs (AMD EPYC).", "PBEsol relaxation of a bulk metal in the DFT code (2 atoms): 9 s on 8 vCPUs (AMD EPYC)."]}